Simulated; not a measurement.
{"series": "Adsorption of butyl compounds, BuX, on Ru(0001), with a quarter layer of O in hcp hollows (2×2)", "what_changes": "the head group X", "about": "These values are gathered from the members' own records, and the series may have further members that aren't given here. A pair of members is compared in the methods that have both. The methods disagree on it if two put it in opposite orders, each by more than any stated margin, and it's otherwise too close to tell if one is within that margin. Signs are counted likewise. A percentage is null where the mean size is within the margin. Agreement between methods doesn't show that they're right.", "quantities": [{"quantity": "adsorption energy, in eV", "methods_and_checks": ["Plane-wave PAW DFT, with one adsorbate in a periodic slab's cell. A learned potential proposed the poses, r²SCAN+rVV10 relaxed the best, and the other functionals took its lowest structure, which they relaxed again on metals and left as it was elsewhere, so another form may be lower in them. Each value is for the lowest structure found in which the adsorbate stays whole, counted from the clean slab and the free adsorbate, and is negative for binding. A member that reacted in every start, or in effect in its lowest structure, is missing. Reactions weren't searched for and no barrier was calculated, so a member with no remark on a lower product may be only metastable too. Members can also differ in their cell, as each one's coverage shows, and unlike surfaces in their slab's thickness and in how fully they're ended."], "members": [{"member": "BuNH2", "note": "1.0 per nm²; N bonded to the surface's Ru at 2.22 Å, hydrogen-bonded; its class is unchecked against measurements", "r²SCAN+rVV10": -1.97, "rev-vdW-DF2": -1.77, "vdW-DF2": -1.43}, {"member": "BuOH", "note": "1.0 per nm²; O bonded to the surface's Ru at 2.24 Å, hydrogen-bonded; its class is unchecked against measurements", "r²SCAN+rVV10": -1.41, "rev-vdW-DF2": -1.19, "vdW-DF2": -1.01}, {"member": "BuSH", "note": "1.0 per nm²; S bonded to the surface's Ru at 2.40 Å, hydrogen-bonded; its class is unchecked against measurements", "r²SCAN+rVV10": -1.92, "rev-vdW-DF2": -1.7, "vdW-DF2": -1.24}, {"member": "BuPO3H2", "note": "0.6 per nm²; O bonded to the surface's Ru at 2.08 Å, hydrogen-bonded; its class is unchecked against measurements", "r²SCAN+rVV10": -2.27, "rev-vdW-DF2": -1.95, "vdW-DF2": -1.68}], "agreement": {"margin": 0.05, "all methods": {"on_each_member's_sign": {"agree": 4, "disagree": 0}, "on_each_pair's_order": {"agree": 5, "disagree": 0, "too_close_to_tell": 1}}, "rev-vdW-DF2 against r²SCAN+rVV10": {"on_each_member's_sign": {"agree": 4, "disagree": 0}, "on_each_pair's_order": {"agree": 5, "disagree": 0, "too_close_to_tell": 1}, "mean_difference": 0.24, "mean_absolute_difference_as_percent_of_the_mean_size": 12.7, "mean_absolute_difference_in_changes_between_members_as_percent_of_their_mean_size": 13.7}, "vdW-DF2 against r²SCAN+rVV10": {"on_each_member's_sign": {"agree": 4, "disagree": 0}, "on_each_pair's_order": {"agree": 5, "disagree": 0, "too_close_to_tell": 1}, "mean_difference": 0.552, "mean_absolute_difference_as_percent_of_the_mean_size": 29.2, "mean_absolute_difference_in_changes_between_members_as_percent_of_their_mean_size": 33.8}}}]}